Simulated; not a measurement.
{"property": "nucleation of a metal on a surface: a small cluster, flat against heaped", "metal": "Pd", "atoms": 6, "substrate": "θ-TaN(0001), with a full layer of NH in the places of the next N", "series": ["Pd clusters on θ-TaN(0001), with a full layer of NH in the places of the next N, by the number of atoms", "Clusters of 6 atoms on θ-TaN(0001), with a full layer of NH in the places of the next N, by the metal", "Clusters of 6 Pd atoms, by the substrate"], "slab": "The slab was cut from the bulk crystal, with 7 atomic layers, and Ta outermost on both sides before its top was covered. The lowest 3 are held at the bulk's places. Its cell has 108 atoms. θ-TaN has the structure of WC, and isn't the usual hexagonal phase, ε. Barrier films are mostly cubic or amorphous. The full, ordered layer is an idealised ending.", "method": "Plane-wave PAW DFT, with a dipole correction, a 3×3 k-mesh and 0.15 eV of Gaussian smearing, from which the energies are extrapolated to none. PBEsol (cutoff 510 eV) chose the structures. r²SCAN+rVV10 (510 eV) and RPBE (510 eV) relaxed those again wherever they give a value, with no wider search. All are on r²SCAN+rVV10's lattice. In the DFT code each final energy had a search for lower electronic states with collinear spins, which doesn't try every magnetic order. There is no spin–orbit, zero-point or thermal term, and no vibrations were calculated. The free atom is in each method's lowest state, which needn't be the real atom's.", "search": "The learned potentials PET-MAD-S v1.6.0 and PET-OMat-S v1.0.0 (with D3) and a third one relaxed 578 random, grown and altered starts, some of them as deep as the lone adatom, and any that split or came within 4.3 Å of its periodic image was dropped. PBEsol at 450 eV on a 2×2 k-mesh shifted off Γ began to relax 28 of their low structures, and went on with 9, of which 4 had the full settings. A potential also chose some of the relaxations' steps, but every structure here ends on DFT's own forces (at most 0.06 eV/Å, or 0.08 in the other relaxed methods).", "definitions": "A cluster is heaped if an atom sits on top of others, or stands over 1.2 Å above one and clearly further from the slab, so an upright one counts. Any other is called flat, and can be tilted, puckered or even three-dimensional. Either may be a saddle. One under which a bond of the slab has parted counts apart, as reacted. Reactions, alloying and defects weren't searched for. But for their difference, the energies are of the lower of flat and heaped, and a positive binding is a gain.", "known_errors": "This method missed our own marks against measurements. In r²SCAN+rVV10, dimers' binding on metals had a median error of 47% (0.09 eV; always guessing the measured median gives 34%), too strong in 6 of 14, with the right sign in 10 of 11 changes over 0.1 eV. Lone atoms' binding, nearly all on metals, had a median error of 26% (0.53 eV; always guessing the measured median gives 15%), too strong in 21 of 26, with the right sign in 48 of 62 changes over 0.1 eV. Whether the flat cluster of six is the lower gave the observed wetting in 50 of 59 pairs, and wrongly said 'wets' in 9 and 'does not wet' in 0, while guessing that metals alone are wetted gets 50. No nitride, silica or passivated face was among these. A search of twice the effort from another seed, on 25 random pairs of this sort, ended over 0.1 eV lower for 8 of 129 structures and as much higher for 1 (by at most 1.2 eV, or 11% of that one's binding against free atoms). It found 6 forms that the first hadn't, and missed 3. With a denser mesh (and a metal one layer thicker) or a wider sheet, the binding per atom of 12 clusters of four against free atoms moved by at most 0.09 eV (2%). Heaped less flat moved by at most 0.11 eV (10% of its mean size), but for one case whose new search missed the lowest heap, by 2.0 eV.", "doubts": ["Bulk Pd is magnetic in r²SCAN+rVV10 and RPBE, which the real metal isn't.", "Some of these results are doubtful; see the notes after them."], "energies_eV": {"heaped less flat, for the whole cluster (positive if flat is lower)": {"PBEsol": -2.06, "r²SCAN+rVV10": -1.84, "RPBE": -1.35}, "binding per atom, against lone adatoms": {"PBEsol": 1.29, "r²SCAN+rVV10": 1.2, "RPBE": 1.34}, "binding of the last atom, against a lone adatom": {"PBEsol": 1.82, "r²SCAN+rVV10": 1.67, "RPBE": 2.0}, "energy per atom over the bulk metal": {"PBEsol": 1.85, "r²SCAN+rVV10": 1.87, "RPBE": 1.41}, "binding per atom, against free atoms": {"PBEsol": 2.6, "r²SCAN+rVV10": 2.57, "RPBE": 1.68}, "binding against two clusters, of 4 and 2 atoms": {"PBEsol": 2.68, "r²SCAN+rVV10": 2.56, "RPBE": 2.39}, "binding against two clusters, of 3 and 3 atoms": {"PBEsol": 3.12, "r²SCAN+rVV10": 3.05, "RPBE": 2.65}}, "agreement_on_the_sign": {"heaped less flat, for the whole cluster (positive if flat is lower)": "all 3 methods agree", "binding per atom, against lone adatoms": "all 3 methods agree"}, "structures_in_PBEsol": {"surface_cell_ang": [[10.15, 0.0], [-5.07, 8.79]], "flat": {"shape": "planar", "raised_atoms": 0, "distances_between_neighbours_ang": [2.41, 2.47, 2.47, 2.47, 2.47, 2.48, 2.48], "each_atom's_nearest_in_the_slab_ang": ["H 2.19", "H 2.24", "H 2.28, H 2.47", "H 2.22, H 2.54", "H 2.23, H 2.53", "H 2.28, H 2.48"], "heights_over_the_clean_slab's_highest_atom_but_H_ang": [2.93, 2.92, 2.95, 2.96, 2.96, 2.95], "largest_move_of_a_slab_atom_but_H_ang": 0.05, "bader_charge_e": -0.49, "atoms'_Hirshfeld_moments_muB": [0.0, 0.0, 0.0, 0.0, 0.0, 0.0], "moment_of_the_cell_muB": 0.0, "work_function_eV": 4.97, "binding_within_the_cluster_lifted_off_and_frozen_eV": 11.63, "binding_of_that_frozen_cluster_to_the_slab_eV": 1.9, "distance_to_its_periodic_image_ang": 4.6, "atoms_from_its_middle_ang": ["Pd 1.20 0.00 -0.01", "Pd -1.20 0.00 -0.02", "Pd -1.23 2.47 0.00", "Pd 1.23 -2.47 0.02", "Pd 1.24 2.47 0.02", "Pd -1.24 -2.47 0.00"], "nearest_slab_atoms_ang": ["H 2.26 0.01 -1.93", "H 2.27 -2.85 -1.91", "H 2.28 2.87 -1.91", "H -2.39 0.01 -1.92", "H -2.40 -2.87 -1.92", "H -2.40 2.89 -1.92", "H -0.05 1.53 -1.94", "H -0.05 -1.50 -1.94", "H -0.06 -4.21 -1.93", "H -0.06 4.24 -1.93", "N 2.46 0.01 -2.97", "N 2.45 -2.92 -2.95", "N 2.45 2.95 -2.95", "N -2.59 0.01 -2.95", "N -2.58 -2.90 -2.95", "N -2.58 2.93 -2.95", "N -0.05 1.49 -2.99", "N -0.05 -1.46 -2.99"]}, "heaped": {"shape": "three-dimensional", "raised_atoms": 3, "distances_between_neighbours_ang": [2.55, 2.56, 2.58, 2.58, 2.59, 2.59, 2.6, 2.6, 2.65, 2.72, 2.73, 3.16], "each_atom's_nearest_in_the_slab_ang": ["H 3.20", "H 2.61", "H 2.12, N 2.18, H 2.19, N 2.29", "H 2.07, H 2.11, N 2.28, N 2.33", "H 3.07", "H 2.02, H 2.11, N 2.15"], "heights_over_the_clean_slab's_highest_atom_but_H_ang": [4.0, 3.42, 1.67, 1.72, 3.76, 2.0], "largest_move_of_a_slab_atom_but_H_ang": 0.1, "bader_charge_e": 0.1, "atoms'_Hirshfeld_moments_muB": [0.0, 0.0, 0.0, 0.0, 0.0, 0.0], "moment_of_the_cell_muB": 0.0, "work_function_eV": 4.18, "binding_within_the_cluster_lifted_off_and_frozen_eV": 13.09, "binding_of_that_frozen_cluster_to_the_slab_eV": 2.5, "distance_to_its_periodic_image_ang": 6.7, "atoms_from_its_middle_ang": ["Pd 1.02 -1.02 1.23", "Pd -1.38 -0.24 0.66", "Pd -1.08 1.58 -1.09", "Pd 1.25 0.18 -1.04", "Pd 0.46 1.56 1.00", "Pd -0.27 -2.06 -0.76"], "nearest_slab_atoms_ang": ["H -1.36 -3.29 -1.93", "H 1.73 2.07 -1.75", "H -0.98 -0.44 -1.91", "H 1.84 -1.71 -1.78", "H -0.83 3.58 -1.76", "N -0.91 -2.72 -2.71", "N -0.91 0.21 -2.77", "N 1.75 -1.27 -2.73", "N -0.85 3.18 -2.72", "N 1.72 1.71 -2.73", "H -3.49 1.67 -1.73", "N -3.46 1.68 -2.75", "Ta -1.72 1.69 -3.97", "Ta 0.81 0.22 -3.97", "H 4.15 0.21 -1.75", "H 1.63 -4.21 -1.72", "H -3.35 -1.25 -1.74"]}}, "lone_adatom": {"binding_against_the_free_atom_eV": {"PBEsol": 1.31, "r²SCAN+rVV10": 1.37, "RPBE": 0.34}, "in_PBEsol": {"each_atom's_nearest_in_the_slab_ang": ["H 2.10, H 2.13, H 2.13, N 2.31, N 2.45, N 2.46"], "heights_over_the_clean_slab's_highest_atom_but_H_ang": [1.65], "largest_move_of_a_slab_atom_but_H_ang": 0.09, "bader_charge_e": 0.04, "atoms'_Hirshfeld_moments_muB": [0.0], "moment_of_the_cell_muB": 0.0, "work_function_eV": 3.11}}, "free_atom's_unpaired_electrons": {"PBEsol": 0.0, "r²SCAN+rVV10": 0.0, "RPBE": 0.0}, "bulk_metal_cohesive_energy_eV": {"PBEsol": 4.44, "r²SCAN+rVV10": 4.44, "RPBE": 3.09}, "clean_slab_in_PBEsol": {"work_function_eV": 2.85}, "other_runs": "Those of the lone adatom, the clean slab and the other references are in this pair's record of two atoms, and each smaller cluster's in its own.", "notes_on_the_results": {"doubts": ["The flat cluster rests on top of the surface's caps, 1.2 Å higher than the foot of the heaped one, which reaches between them, so heaped less flat isn't a preference of shape. Starts at the lone adatom's depth left no lower intact flat one, though a flat one between them may have been missed.", "The lone adatom is only metastable. A separate search found one that stretches or opens a bond of the surface, and is more strongly bound by 0.28 eV in r²SCAN+rVV10 (17% of its binding) and 0.34 eV in RPBE (50% of its binding).", "With 6 Pd a learned potential gave a lower structure that came too near its periodic image, such as an endless chain, so a larger cell may hold a lower and longer shape.", "With 2 Pd a reacted structure lies lower in PBEsol, so the intact ones that the energies use are only metastable.", "The program questioned the state or energy of the lone adatom in r²SCAN+rVV10 (lower_energy_magnetic_state), the flat cluster of 5 in r²SCAN+rVV10 (lower_energy_magnetic_state), the heaped cluster of 5 in r²SCAN+rVV10 (lower_energy_magnetic_state), the flat cluster in r²SCAN+rVV10 (lower_energy_magnetic_state), the heaped cluster in r²SCAN+rVV10 (lower_energy_magnetic_state, unconfirmed_state) and the clean slab in r²SCAN+rVV10 (lower_energy_magnetic_state).", "The clean slab is magnetic in r²SCAN+rVV10, which may be an artefact, and the energies there include whatever of that magnetism the metal quenches."]}, "run_times": ["relaxations with a learned potential, and not DFT, 5 runs (114 atoms): 1 to 36 s each on one shared H100.", "search for a cluster's structures on the learned potential PET-MAD-S v1.6.0 (114 atoms): 1,040 s on 8 vCPUs (AMD EPYC).", "search for a cluster's structures on the learned potential PET-OMat-S v1.0.0 (114 atoms): 885 s on 8 vCPUs (AMD EPYC).", "PBEsol points of a first look at a cluster, in the DFT code, 6 runs (114 atoms): 131 to 249 s each on 8 vCPUs (AMD EPYC, Intel Xeon).", "PBEsol points of a first look at a cluster (first steps chosen on PET-MAD-S v1.6.0, corrected to them), in the DFT code, 9 runs (114 atoms): 169 to 490 s each on 8 vCPUs (AMD EPYC, AMD EPYC 9755, Intel Xeon).", "PBEsol points of a first look at a cluster (first steps chosen on PET-OMat-S v1.0.0, corrected to them), in the DFT code, 13 runs (114 atoms): 122 to 328 s each on 8 vCPUs (AMD EPYC, AMD EPYC 9755, Intel Xeon).", "PBEsol points that relax a cluster (first steps chosen on PET-OMat-S v1.0.0, corrected to them), in the DFT code (114 atoms): 125 s on 8 vCPUs (AMD EPYC).", "PBEsol points that relax a cluster (first steps chosen on PET-MAD-S v1.6.0, corrected to them), in the DFT code, 3 runs (114 atoms): 92 to 519 s each on 8 vCPUs (AMD EPYC, Intel Xeon).", "PBEsol points that relax a cluster, with the search for lower states, in the DFT code, 2 runs (114 atoms): 449 to 1,048 s each on 32 vCPUs (AMD EPYC).", "PBEsol points that relax a cluster, with the search for lower states (first steps chosen on PET-OMat-S v1.0.0, corrected to them), in the DFT code (114 atoms): 668 s on 32 vCPUs (Intel Xeon).", "PBEsol points that relax a cluster, with the search for lower states (first steps chosen on PET-MAD-S v1.6.0, corrected to them), in the DFT code (114 atoms): 503 s on 32 vCPUs (Intel Xeon).", "search for a cluster's structures at the lone adatom's depth, on the learned potential PET-MAD-S v1.6.0 (114 atoms): 315 s on 16 vCPUs (AMD EPYC).", "search for a cluster's structures at the lone adatom's depth, on the learned potential PET-OMat-S v1.0.0 (114 atoms): 143 s on 16 vCPUs (AMD EPYC).", "r²SCAN+rVV10 points that relax a cluster, with the search for lower states, in the DFT code, 2 runs (114 atoms): 3,383 to 7,715 s each on 32 vCPUs (AMD EPYC, Intel Xeon).", "RPBE points that relax a cluster, with the search for lower states, in the DFT code, 3 runs (114 atoms): 788 to 3,011 s each on 32 vCPUs (AMD EPYC, Intel Xeon).", "PBEsol single points of a cluster lifted off its slab, with the search for lower states, in the DFT code, 2 runs (6 atoms): 60 s each on 8 vCPUs (AMD EPYC 9755)."]}